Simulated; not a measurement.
{"material": "Fm-3m Li₂S(110) on I4mm BaSrTi₂O₆(100) [perovskite (110)]", "family": "junctions of semiconductors and insulators", "design": {"substrate": "BaSrTi2O6", "film": "Li2S", "fit": 1}, "method": "One abrupt interface between two stoichiometric slabs in vacuum, at 0 K, with the film strained to the substrate. Indices are on the axes of each space group's standard setting. Each crystal was relaxed beforehand in r²SCAN+rVV10 in VASP. The learned potential PET-MAD ranked its faces and endings, and with D3 chose the arrangement, and but for magnetic metals and some other magnets set the film's thinning and inner displacements and each slab's far face, which DFT holds as they are. r²SCAN+rVV10 in our DFT code (PAW, 480 eV, dipole correction) relaxed up to 6 Å on each side of the interface, and the same atoms of each slab alone, for up to three pairs of endings. The values are those of the pair with the highest work of separation less the cost of its two cuts, which is the potential's less what the bare slabs gain in DFT. Band edges are those of the unstrained bulk crystals in HSE06, plus any spin–orbit shift from r²SCAN in VASP, lined up by the atoms' potentials in each slab's middle, and followed to the interface along any field there.", "check_against_measurements": {"summary": "The valence offsets were compared with published measurements on 103 pairs, whatever face was measured, and the conduction offsets on 40, many of them derived from measured gaps. They were 0.91 and 0.93 eV off (root mean square). Half of the valence offsets were within 0.38 eV, but 19 missed by over 1 eV, and the worst by 3.9 eV. Sorted afterwards, those with a face that is said to be made neutral by a partly filled plane, or with a warning of a field, did no better than predicting no change, and those with a gap of over 6 eV were about 1.2 eV off. The work and the dipole are unchecked. About a fifth of the library was added after this comparison: most of its magnets, ordered alloys and semimetals, every crystal of over 24 atoms, and those with Pr, Nd or a noble gas.", "properties": {"valence offset": {"bar": "missed, with a mean error in a change of 0.92 eV, against a bar of 0.35 and 1.76 for predicting no change", "least_change_taken_as_resolved": "0.95 eV"}, "conduction offset": {"bar": "missed, with a mean error in a change of 0.70 eV, against a bar of 0.35 and 1.42 for predicting no change", "least_change_taken_as_resolved": "0.95 eV"}}}, "known_limit": "Our DFT code often warns that a k-mesh, which is shifted off Γ, lacks the crystal's symmetry. For 107 bulk crystals with that warning, the HSE06 gaps were within 0.1 eV of VASP's. Its effect on the slabs is untested.", "warnings": ["BaSrTi₂O₆ is a small ordered cell, which stands for a crystal whose mixed atoms are usually disordered. Its gap and band edges may differ from a random one's by a few tenths of an eV.", "Nothing tests how far the two crystals would react in time, or whether this interface could be grown. Other faces, endings or oxygen contents can give very different values."], "caution": "Some of these results are doubtful; see the notes after them.", "substrate": {"formula": "BaSrTi2O6", "space_group": "I4mm", "lattice_lengths_A": [5.577, 5.577, 7.928], "face": "(100)", "cells_in_the_ending": 1, "outer_planes_before_relaxing": "O₂, BaSrTi₂O₂ at 1.4 Å, O₄ at 2.8 Å (the cut goes through a plane of O₄, and leaves it partly filled, with O₂)", "on_the_relaxed_bare_face": "each element's outermost atom lies at a depth of 0.0 Å for O, 0.9 Å for Ba, 1.1 Å for Sr and 1.2 Å for Ti", "hse06_gap_eV": 3.31, "r2scan_rvv10_gap_without_spin_orbit_coupling_eV": 2.23, "spin_orbit_coupling_included": true, "bare_ionisation_energy_eV": 7.02, "bare_electron_affinity_eV": 3.72}, "film": {"formula": "Li2S", "space_group": "Fm-3m", "lattice_lengths_A": [5.66, 5.66, 5.66], "face": "(110)", "cells_in_the_ending": 1, "outer_planes_before_relaxing": "Li₂S, Li₂S at 2.0 Å", "on_the_relaxed_bare_face": "each element's outermost atom lies at a depth of 0.0 Å for S and 0.1 Å for Li", "note": "The lattice lengths are the unstrained crystal's, and the bare levels the strained film's.", "hse06_gap_eV": 4.32, "r2scan_rvv10_gap_without_spin_orbit_coupling_eV": 3.8, "spin_orbit_coupling_included": false, "bare_ionisation_energy_eV": 6.04, "bare_electron_affinity_eV": 1.72}, "fit": "2 cells of Li₂S(110) on 1 of BaSrTi₂O₆(100), with [001] along [010], in 44.2 Å² and 124 atoms; the film is strained by −0.9% and −1.5% in the plane and +0.6% along its normal", "values": {"valence_offset_eV": 1.93, "conduction_offset_eV": 2.95, "work_of_separation_J_per_m2": 1.21, "shortest_distance_across_A": 1.98, "interface_dipole_eV": 0.95, "alignment": "staggered (type II), with the lower conduction edge in BaSrTi₂O₆ and the higher valence edge in Li₂S"}, "standard_errors": {}, "definitions": {"valence_offset_eV": "The film's valence edge less the substrate's.", "conduction_offset_eV": "The film's conduction edge less the substrate's.", "work_of_separation_J_per_m2": "The energy to part the interface into two relaxed slabs, with the film still strained.", "shortest_distance_across_A": "The shortest distance between an atom of the substrate and one of the film.", "interface_dipole_eV": "How far joining raises the film's levels against the substrate's, from where a common vacuum level puts them."}, "search": ["the learned potential PET-MAD, with D3's dispersion, relaxed 32 placings, and has a work of separation of 1.38 J/m² for this one", "BaSrTi₂O₆ ends, before relaxing and in one cell of its face, in O₂, BaSrTi₂O₂ at 1.4 Å, O₄ at 2.8 Å (the cut goes through a plane of O₄, and leaves it partly filled, with O₂)", "Li₂S ends, before relaxing and in one cell of its face, in Li₂S, Li₂S at 2.0 Å", "BaSrTi₂O₆'s indices are on its ordered cell's axes, and its (100) is the (110) face of its parent perovskite"], "other_endings": [], "bonding": "shortest distance across 1.98 Å (Li–O, the film's atom first); contacts within 1.17 times their covalent radii and 0.7 Å of both atoms' shortest: Li–O 9.0 per nm² at 1.98–2.04 Å, S–Sr 2.3 per nm² at 2.95 Å, S–Ba 2.3 per nm² at 3.02 Å", "structure": {"cell_A": [[5.577, 0.0, 0.0], [0.0, 7.928, 0.0], [0.0, 0.0, 50.4]], "symbols": "O O Ba Sr Ti Ti O O O O O O Ba Sr Ti Ti O O O O O O Ba Sr Ti Ti O O O O O O Ba Sr Ti Ti O O O O O O Ba Sr Ti Ti O O O O O O Ba Sr Ti Ti O O O O O O Ba Sr Ti Ti O O O O Li Li S Li Li S Li Li S Li Li S Li Li S Li Li S Li Li S Li Li S Li Li S Li Li S Li Li S Li Li S Li Li S Li Li S Li Li S Li Li S Li Li S Li Li S", "substrate_atoms": 70, "positions_from_the_learned_potential_A": [[1.21, 2.05, 6.84], [4.34, 5.78, 6.84], [5.57, 7.88, 7.76], [5.55, 3.92, 8.01], [3.04, 5.9, 8.01], [2.51, 1.96, 8.0], [2.77, 7.87, 7.88], [2.8, 3.89, 8.0], [4.06, 5.95, 9.5], [1.21, 5.86, 9.19], [1.5, 1.87, 9.49], [4.34, 1.91, 9.21], [2.77, 3.93, 10.77], [2.8, 7.92, 10.76], [5.52, 1.98, 10.72], [0.05, 5.98, 10.72], [5.57, 3.87, 10.72], [0.02, 7.84, 10.73], [1.4, 1.91, 12.13], [4.18, 1.91, 12.13], [4.19, 5.87, 12.13], [1.39, 5.87, 12.13], [0.0, 7.89, 13.53], [0.0, 3.95, 13.53], [2.79, 5.95, 13.53], [2.79, 1.98, 13.53], [2.79, 7.84, 13.53], [2.79, 3.88, 13.53], [4.19, 5.87, 14.92], [1.39, 5.87, 14.92], [1.4, 1.91, 14.92], [4.18, 1.91, 14.92], [2.79, 3.93, 16.31], [2.79, 7.92, 16.31], [0.0, 1.98, 16.31], [0.0, 5.95, 16.31], [0.0, 3.88, 16.31], [0.0, 7.84, 16.31], [1.4, 1.91, 17.7], [4.18, 1.91, 17.7], [4.19, 5.87, 17.71], [1.39, 5.87, 17.71], [0.0, 7.89, 19.1], [0.0, 3.95, 19.1], [2.79, 5.95, 19.1], [2.79, 1.98, 19.1], [2.79, 7.84, 19.1], [2.79, 3.88, 19.1], [4.19, 5.89, 20.55], [1.41, 5.88, 20.48], [1.43, 1.89, 20.49], [4.19, 1.89, 20.56], [2.81, 3.93, 21.85], [2.77, 7.92, 21.85], [5.55, 2.0, 21.9], [5.54, 5.96, 21.9], [0.06, 3.87, 21.83], [0.02, 7.83, 21.92], [1.52, 1.9, 23.22], [4.43, 1.97, 23.44], [4.44, 5.79, 23.44], [1.52, 5.89, 23.21], [0.11, 7.89, 24.8], [0.11, 3.93, 24.74], [2.72, 5.95, 24.55], [2.72, 2.01, 24.56], [2.97, 7.83, 24.47], [2.93, 3.88, 24.56], [1.67, 5.84, 26.0], [1.68, 1.9, 26.02], [0.23, 1.85, 43.49], [3.29, 1.86, 43.49], [4.55, 7.8, 43.56], [3.17, 7.8, 41.57], [0.34, 7.8, 41.57], [1.76, 1.85, 41.61], [0.37, 1.85, 39.57], [3.16, 1.85, 39.57], [4.55, 3.84, 39.56], [3.16, 3.84, 37.57], [0.37, 7.8, 37.57], [1.76, 1.85, 37.57], [0.37, 1.85, 35.56], [3.16, 1.85, 35.56], [4.55, 7.8, 35.56], [3.16, 7.8, 33.55], [0.37, 3.84, 33.55], [1.76, 1.85, 33.55], [0.37, 1.86, 31.54], [3.16, 1.86, 31.54], [4.55, 7.8, 31.58], [3.16, 7.8, 29.55], [0.35, 7.8, 29.54], [1.76, 1.86, 29.58], [0.43, 1.88, 27.54], [3.05, 1.84, 27.49], [4.53, 7.8, 27.61], [0.23, 5.82, 43.49], [3.29, 5.82, 43.49], [4.55, 3.84, 43.56], [3.17, 3.84, 41.57], [0.34, 3.84, 41.57], [1.76, 5.82, 41.61], [0.37, 5.82, 39.57], [3.16, 5.82, 39.57], [4.55, 7.8, 39.56], [3.16, 7.8, 37.57], [0.37, 3.84, 37.57], [1.76, 5.82, 37.57], [0.37, 5.82, 35.56], [3.16, 5.82, 35.56], [4.55, 3.84, 35.56], [3.16, 3.84, 33.55], [0.37, 7.8, 33.55], [1.76, 5.82, 33.55], [0.37, 5.81, 31.53], [3.15, 5.81, 31.54], [4.55, 3.84, 31.56], [3.18, 3.84, 29.5], [0.35, 3.84, 29.51], [1.76, 5.81, 29.57], [0.43, 5.82, 27.53], [3.04, 5.81, 27.48], [4.57, 3.84, 27.49]], "relaxed_positions_A": [[1.21, 2.05, 6.84], [4.34, 5.78, 6.84], [5.57, 7.88, 7.76], [5.55, 3.92, 8.01], [3.04, 5.9, 8.01], [2.51, 1.96, 8.0], [2.77, 7.87, 7.88], [2.8, 3.89, 8.0], [4.06, 5.95, 9.5], [1.21, 5.86, 9.19], [1.5, 1.87, 9.49], [4.34, 1.91, 9.21], [2.77, 3.93, 10.77], [2.8, 7.92, 10.76], [5.52, 1.98, 10.72], [0.05, 5.98, 10.72], [5.57, 3.87, 10.72], [0.02, 7.84, 10.73], [1.4, 1.91, 12.13], [4.18, 1.91, 12.13], [4.19, 5.87, 12.13], [1.39, 5.87, 12.13], [0.0, 7.89, 13.53], [0.0, 3.95, 13.53], [2.79, 5.95, 13.53], [2.79, 1.98, 13.53], [2.79, 7.84, 13.53], [2.79, 3.88, 13.53], [4.19, 5.87, 14.92], [1.39, 5.87, 14.92], [1.4, 1.91, 14.92], [4.18, 1.91, 14.92], [2.79, 3.93, 16.31], [2.79, 7.92, 16.31], [0.0, 1.98, 16.31], [0.0, 5.95, 16.31], [0.0, 3.88, 16.31], [0.0, 7.84, 16.31], [1.4, 1.91, 17.7], [4.18, 1.91, 17.7], [4.19, 5.87, 17.71], [1.39, 5.87, 17.71], [0.0, 7.89, 19.1], [0.0, 3.95, 19.1], [2.79, 5.95, 19.1], [2.79, 1.98, 19.1], [2.79, 7.84, 19.1], [2.79, 3.88, 19.1], [4.19, 5.89, 20.54], [1.42, 5.89, 20.47], [1.43, 1.89, 20.48], [4.19, 1.9, 20.54], [2.82, 3.93, 21.85], [2.77, 7.91, 21.84], [5.56, 2.0, 21.9], [5.55, 5.96, 21.9], [0.06, 3.87, 21.82], [0.0, 7.84, 21.91], [1.53, 1.89, 23.19], [4.44, 1.98, 23.44], [4.45, 5.79, 23.44], [1.53, 5.91, 23.18], [0.12, 7.89, 24.8], [0.16, 3.93, 24.75], [2.73, 5.94, 24.54], [2.73, 2.0, 24.56], [2.96, 7.84, 24.44], [2.88, 3.88, 24.51], [1.64, 5.85, 25.97], [1.66, 1.91, 25.99], [0.21, 1.86, 43.53], [3.27, 1.86, 43.53], [4.53, 7.8, 43.6], [3.16, 7.8, 41.61], [0.32, 7.8, 41.62], [1.74, 1.86, 41.65], [0.35, 1.86, 39.61], [3.14, 1.86, 39.61], [4.53, 3.84, 39.6], [3.14, 3.84, 37.61], [0.35, 7.8, 37.61], [1.74, 1.86, 37.61], [0.35, 1.86, 35.6], [3.14, 1.86, 35.6], [4.53, 7.8, 35.6], [3.14, 7.8, 33.59], [0.35, 3.84, 33.59], [1.74, 1.86, 33.59], [0.35, 1.86, 31.57], [3.13, 1.86, 31.57], [4.53, 7.8, 31.58], [3.14, 7.8, 29.56], [0.33, 7.8, 29.56], [1.74, 1.86, 29.56], [0.41, 1.88, 27.53], [3.01, 1.85, 27.5], [4.5, 7.8, 27.58], [0.21, 5.82, 43.53], [3.27, 5.82, 43.53], [4.53, 3.84, 43.6], [3.16, 3.84, 41.61], [0.32, 3.84, 41.62], [1.74, 5.82, 41.65], [0.35, 5.82, 39.61], [3.14, 5.82, 39.61], [4.53, 7.8, 39.6], [3.14, 7.8, 37.61], [0.35, 3.84, 37.61], [1.74, 5.82, 37.61], [0.35, 5.82, 35.6], [3.14, 5.82, 35.6], [4.53, 3.84, 35.6], [3.14, 3.84, 33.59], [0.35, 7.8, 33.59], [1.74, 5.82, 33.59], [0.35, 5.82, 31.57], [3.13, 5.82, 31.57], [4.53, 3.84, 31.56], [3.16, 3.84, 29.52], [0.34, 3.84, 29.53], [1.74, 5.81, 29.56], [0.41, 5.83, 27.53], [3.01, 5.82, 27.49], [4.54, 3.84, 27.44]], "largest_force_eV_per_A": 0.008}, "notes_on_the_results": {"warnings": ["BaSrTi₂O₆'s bare levels, and so the dipole, are those of its partly filled plane, and may be far from a real surface's. So may the line-up, where the crystals hardly bond.", "The joined cell has rearranged, moving an atom of O in BaSrTi₂O₆ by 2.5 Å, and another search could end elsewhere."]}, "run_times": ["structure search with the learned potential PET-MAD and D3 (124 atoms): 354 s on 16 vCPUs (AMD EPYC).", "r²SCAN+rVV10 potentials and edges of a bulk crystal in our DFT code, 2 runs (3 to 10 atoms): 6 to 10 s each on 16 vCPUs (AMD EPYC).", "HSE06 band edges of a bulk crystal in our DFT code, 2 runs (3 to 10 atoms): 5 to 11 s each on 16 vCPUs (AMD EPYC).", "r²SCAN+rVV10 relaxation of a slab in our DFT code, 3 runs (54 to 124 atoms): 50 to 238 s each on 16 vCPUs (AMD EPYC).", "r²SCAN+rVV10 single point of a slab in our DFT code, 3 runs (54 to 124 atoms): 13 to 162 s each on 16 vCPUs (AMD EPYC)."]}